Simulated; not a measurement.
{"property": "energy of slip along a plane", "host": "PdSi", "host_structure": "MnP-type", "slip": "slip by [0 1 0] on (0 0 1)", "series": ["The slip by [0 1 0] on (0 0 1) in MnP-type crystals", "Slip in MnP-type PdSi"], "definition": "It's the generalised stacking-fault energy: the excess over the perfect crystal, for each unit of area, as the crystal above a plane slips on that below. Its highest value is the unstable fault energy, and isn't a dislocation's Peierls barrier. On the straight path the atoms and the cell relax only along the normal. Its second half mirrors its first. On the free path they also relax sideways, at right angles to the vector. No atom relaxes along the vector, and the plane keeps its smallest cell, so a lower route may exist. This slip was chosen for its wide gap and short vector, and needn't be one that the crystal uses. Where the plane has unlike gaps between its layers of atoms, the curve is for one of them, which the structure shows.", "method": "r²SCAN, with plane waves and PAW, in a leaning periodic cell of 32 atoms with no vacuum, and one slip plane in its 25 Å. The learned potential PET-MAD mapped 143 shifts, up to 1.2 Å to either side of the straight path, in each of 3 gaps between atomic planes, and chose the gap. Its lowest route gave the free path's starts. The plane waves faded out smoothly about a cutoff of 390 eV, with Gaussian smearing of 0.2 eV, and energies are taken to zero width. It was relaxed on 10×6×1 k-points, and its energy is on 16×10×2 (generalised). The DFT code's search for lower electronic states ran on each final structure, on the coarser mesh, and included magnetic ones. PBEsol, RPBE and LDA repeated the highest points as single points on r²SCAN's structures, at 360, 360 and 360 eV. The structures were scaled by 0.995 for PBEsol, 1.013 for RPBE and 0.988 for LDA, which brings the pure host to that functional's own volume. There is no spin–orbit coupling, and no vibration or temperature. Neighbours are listed out to 2.97 Å, or to 1.22 times the nearest one's distance if that is more.", "known_errors": "The energy of slip hasn't been checked against measurements. Cells half as long again moved six curves' tops by 0.3% on average. A search on a wider grid, with about four times the points, found no lower unbroken path for any of 20 curves drawn at random.", "geometry_r2SCAN": {"vector_in_the_printed_cells_ang": [-3.446, 0.0, 0.0], "its_length_ang": 3.446, "gap_between_the_atomic_planes_ang": 0.884}, "straight_path": {"highest_energy_mJ_per_m2": {"r2SCAN": 1389, "PBEsol": 1443, "RPBE": 1205, "LDA": 1496}, "agreement": "The methods agree on the sign. They span 291, or 21% of their mean size.", "its_share_of_the_vector": 0.5, "steepest_slope_r2SCAN_GPa": 14.17, "curve_r2SCAN": {"share_of_the_vector": [0.083, 0.167, 0.25, 0.333, 0.417, 0.5], "energy_mJ_per_m2": [121, 442, 840, 1154, 1329, 1389], "restoring_stress_GPa": [8.11, 13.36, 13.1, 8.34, 3.82, 0.0], "expansion_along_the_normal_ang": [0.02, 0.09, 0.2, 0.35, 0.46, 0.5], "shortest_distance_across_the_plane_ang": ["Si–Pd 2.47", "Si–Si 2.45", "Si–Si 2.37", "Si–Si 2.38", "Si–Si 2.41", "Si–Si 2.42"]}, "at_the_highest_point_r2SCAN": {"on_the_coarser_mesh_mJ_per_m2": 1395, "nearest_inequivalent_atoms": [{"element": "Pd", "height_ang": -4.53, "neighbours_ang": "2 Si at 2.441, 1 Si at 2.490, 1 Si at 2.502, 2 Si at 2.614, 2 Pd at 2.867, 2 Pd at 2.877", "bader_charge_e": -0.62}, {"element": "Si", "height_ang": -3.73, "neighbours_ang": "1 Pd at 2.362, 2 Pd at 2.468, 1 Pd at 2.508, 2 Pd at 2.614, 2 Si at 2.765", "bader_charge_e": 0.72}, {"element": "Si", "height_ang": -2.82, "neighbours_ang": "2 Pd at 2.440, 1 Pd at 2.502, 1 Pd at 2.552, 2 Pd at 2.557, 2 Si at 2.765", "bader_charge_e": 0.62}, {"element": "Pd", "height_ang": -2.23, "neighbours_ang": "1 Si at 2.362, 2 Si at 2.505, 2 Si at 2.557, 2 Pd at 2.877, 2 Pd at 2.908", "bader_charge_e": -0.57}, {"element": "Pd", "height_ang": -1.41, "neighbours_ang": "2 Si at 2.440, 1 Si at 2.508, 2 Si at 2.584, 1 Pd at 2.828, 2 Pd at 2.908", "bader_charge_e": -0.6}, {"element": "Si", "height_ang": -0.71, "neighbours_ang": "1 Si at 2.424, 2 Pd at 2.505, 2 Pd at 2.584", "bader_charge_e": 0.39}], "cell_ang": [[3.446, 0.0, 0.0], [0.0, 5.583, 0.0], [-1.723, 0.0, 25.046]], "atoms_ang": ["Si 2.585 0.982 0.267", "Pd 0.862 2.775 1.000", "Pd 0.862 5.566 1.719", "Si 2.585 3.774 2.452", "Si 0.862 1.809 3.342", "Pd 2.585 0.016 4.059", "Pd 2.585 2.808 4.799", "Si 0.862 4.601 5.520", "Si 2.585 0.982 6.405", "Pd 0.862 2.775 7.163", "Pd 0.862 5.566 7.816", "Si 2.585 3.774 8.621", "Si 0.862 1.809 9.526", "Pd 2.585 0.016 10.119", "Pd 2.585 2.808 10.935", "Si 0.862 4.601 11.639", "Si 0.862 0.982 13.059", "Pd -0.862 2.775 13.763", "Pd -0.862 5.566 14.579", "Si 0.862 3.774 15.172", "Si -0.862 1.809 16.077", "Pd 0.862 0.016 16.882", "Pd 0.862 2.808 17.535", "Si -0.862 4.601 18.293", "Si 0.862 0.982 19.177", "Pd -0.862 2.775 19.899", "Pd -0.862 5.566 20.639", "Si 0.862 3.774 21.356", "Si -0.862 1.809 22.245", "Pd 0.862 0.016 22.979", "Pd 0.862 2.808 23.698", "Si -0.862 4.601 24.431"]}}, "free_path": {"highest_energy_mJ_per_m2": {"r2SCAN": 1280, "PBEsol": 1211, "RPBE": 1062, "LDA": 1270}, "agreement": "The methods agree on the sign. They span 218, or 18% of their mean size.", "its_share_of_the_vector": 0.56, "curve_r2SCAN": {"share_of_the_vector": [0.083, 0.167, 0.25, 0.333, 0.417, 0.5, 0.56, 0.583, 0.667, 0.75, 0.833, 0.917], "energy_mJ_per_m2": [120, 420, 752, 1065, 1273, 1270, 1280, 1273, 1065, 752, 420, 120], "restoring_stress_GPa": [7.79, 11.69, 11.31, 9.98, 2.38, 0.0, -0.13, -2.38, -9.98, -11.31, -11.69, -7.79], "expansion_along_the_normal_ang": [0.03, 0.1, 0.19, 0.27, 0.27, 0.21, 0.25, 0.27, 0.27, 0.19, 0.1, 0.03], "move_to_the_side_ang": [-0.01, -0.04, -0.12, -0.28, -0.78, -1.04, -0.9, -0.78, -0.28, -0.12, -0.04, -0.01], "shortest_distance_across_the_plane_ang": ["Si–Pd 2.45", "Pd–Si 2.50", "Si–Si 2.53", "Si–Si 2.52", "Si–Si 2.53", "Si–Si 2.46", "Si–Si 2.50", "Si–Si 2.53", "Si–Si 2.52", "Si–Si 2.53", "Pd–Si 2.50", "Si–Pd 2.45"]}, "at_the_highest_point_r2SCAN": {"on_the_coarser_mesh_mJ_per_m2": 1273, "nearest_inequivalent_atoms": [{"element": "Pd", "height_ang": -2.07, "neighbours_ang": "1 Si at 2.372, 2 Si at 2.534, 2 Si at 2.558, 1 Pd at 2.877, 2 Pd at 2.898, 1 Pd at 2.916", "bader_charge_e": -0.5}, {"element": "Pd", "height_ang": -1.3, "neighbours_ang": "2 Si at 2.453, 1 Si at 2.505, 1 Si at 2.528, 1 Pd at 2.741, 1 Si at 2.796, 2 Si at 2.829, 1 Pd at 2.877, 1 Pd at 2.916", "bader_charge_e": -0.65}, {"element": "Si", "height_ang": -0.36, "neighbours_ang": "1 Si at 2.502, 1 Pd at 2.529, 2 Pd at 2.534, 1 Pd at 2.797, 2 Pd at 2.829", "bader_charge_e": 0.39}, {"element": "Si", "height_ang": 0.36, "neighbours_ang": "1 Si at 2.502, 1 Pd at 2.528, 2 Pd at 2.535, 1 Pd at 2.796, 2 Pd at 2.821", "bader_charge_e": 0.39}, {"element": "Pd", "height_ang": 1.29, "neighbours_ang": "2 Si at 2.454, 1 Si at 2.506, 1 Si at 2.529, 1 Pd at 2.741, 1 Si at 2.797, 2 Si at 2.821, 1 Pd at 2.877, 1 Pd at 2.917", "bader_charge_e": -0.65}, {"element": "Pd", "height_ang": 2.07, "neighbours_ang": "1 Si at 2.372, 2 Si at 2.535, 2 Si at 2.558, 1 Pd at 2.877, 2 Pd at 2.898, 1 Pd at 2.917", "bader_charge_e": -0.5}], "cell_ang": [[3.446, 0.0, 0.0], [0.0, 5.583, 0.0], [1.516, 0.898, 24.8]], "atoms_ang": ["Si 2.585 0.965 0.323", "Pd 0.862 2.755 1.056", "Pd 0.862 5.546 1.775", "Si 2.585 3.757 2.506", "Si 0.862 1.784 3.397", "Pd 2.585 5.578 4.118", "Pd 2.585 2.790 4.849", "Si 0.862 4.575 5.577", "Si 2.585 0.969 6.459", "Pd 0.862 2.759 7.209", "Pd 0.862 5.551 7.884", "Si 2.585 3.750 8.674", "Si 0.862 1.752 9.577", "Pd 2.585 5.555 10.214", "Pd 2.585 2.784 10.985", "Si 0.862 4.823 11.922", "Si 4.101 1.626 12.644", "Pd 2.378 3.656 13.575", "Pd 2.378 0.885 14.350", "Si 4.101 4.688 14.986", "Si 2.378 2.691 15.888", "Pd 4.101 0.889 16.679", "Pd 4.101 3.682 17.353", "Si 2.378 5.471 18.104", "Si 4.101 1.865 18.986", "Pd 2.378 3.651 19.714", "Pd 2.378 0.862 20.445", "Si 4.101 4.657 21.165", "Si 2.378 2.683 22.057", "Pd 4.101 0.894 22.788", "Pd 4.101 3.685 23.507", "Si 2.378 5.476 24.240"]}}, "perfect_crystal_r2SCAN": {"space_group": "Pnma (62)", "unstrained_cell_to_which_the_indices_refer": {"a_ang": 5.583, "b_ang": 3.446, "c_ang": 6.138, "alpha": 90.0, "beta": 90.0, "gamma": 90.0}, "bulk_modulus_at_fixed_shape_and_sites_GPa": 174, "atoms": [{"element": "Si", "neighbours_ang": "1 Pd at 2.437, 2 Pd at 2.466, 1 Pd at 2.529, 2 Pd at 2.592, 2 Si at 2.758", "bader_charge_e": 0.62}, {"element": "Pd", "neighbours_ang": "1 Si at 2.437, 2 Si at 2.466, 1 Si at 2.529, 2 Si at 2.592, 2 Pd at 2.884, 2 Pd at 2.911", "bader_charge_e": -0.62}]}, "run_times": ["r²SCAN relaxation of the perfect crystal, in the DFT code (8 atoms): 95 s on 8 vCPUs (AMD EPYC).", "a search of paths of slip on the learned potential PET-MAD (16 atoms): 62 s on 16 vCPUs (AMD EPYC).", "r²SCAN single points of the perfect crystal, in the DFT code (32 atoms): 94 s on 8 vCPUs (AMD EPYC).", "r²SCAN relaxations and single points along a slip, in the DFT code, 19 runs (32 atoms): 121 to 254 s each on 16 vCPUs (AMD EPYC).", "PBEsol search for the perfect crystal's volume, in the DFT code (8 atoms): 25 s on 8 vCPUs (AMD EPYC).", "PBEsol single points on r²SCAN's structures, in the DFT code (32 atoms): 172 s on 16 vCPUs (AMD EPYC).", "RPBE search for the perfect crystal's volume, in the DFT code (8 atoms): 33 s on 8 vCPUs (AMD EPYC).", "RPBE single points on r²SCAN's structures, in the DFT code (32 atoms): 148 s on 16 vCPUs (AMD EPYC).", "LDA search for the perfect crystal's volume, in the DFT code (8 atoms): 24 s on 8 vCPUs (AMD EPYC).", "LDA single points on r²SCAN's structures, in the DFT code (32 atoms): 124 s on 16 vCPUs (AMD EPYC)."]}